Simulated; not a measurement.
{"reaction": "MoF6 + Si(NH2)(OSiH3)3 → Mo(NH2)F5 + SiF(OSiH3)3", "site": "Si(NH2)(OSiH3)3 stands for an amino group on oxide. The surface is silicon oxynitride.", "what": "Exchange. It breaks Mo–F and Si–N, and makes Mo–N and Si–F.", "about": "In area-selective deposition, unwanted growth often starts at a few sites or flaws of the surface that should stay bare. This is one first reaction at such a site, of a precursor, a fragment of one, an inhibitor, a co-reactant or a by-product. The second reactant is a small molecule that stands for one site of a surface, and its other groups only cap the bonds that would go on into the solid. It's free in the gas, so it lacks the solid's stiffness, crowding and neighbouring sites, and a cap that bends round and binds can set a value or a trend. Each molecule is taken as a monomer, though some dimerise, as many of Al's do. The entropies and rates are those of two free molecules, so they don't give a chance of sticking to a surface. The reaction was listed by rule, so the same pair may react faster in another way, and its molecules may never have been made. A complex may be held by a cap, and needn't be the lowest. Formulas show which atoms were joined at the start, and no multiple bonds.", "method": {"program": "PySCF 2.15.1, in Gaussian basis sets with density fitting. Elements beyond Kr have scalar-relativistic core potentials, and lighter ones no relativity.", "search": "The learned potential OrbMol-v2 searched each molecule's shapes, conformers and spins. It sought the path from random guesses with the bonds half made, and by drawing the free molecules together, and followed each saddle down on both sides. Isomers of one complex are taken to interconvert freely.", "structures": "The lowest few forms of each molecule and the lowest path's saddles were relaxed in ωB97X-D3(BJ), in def2-TZVP with def2-SVP on C and H. So were that path's intermediates, and the reactants' complex and the deepest one where the potential binds them by over 34 kJ/mol, in one whole spin. That functional also gave the harmonic vibrations (by finite differences), the dipoles, the Mayer bond orders and the Hirshfeld charges, whose free atoms are spherical, spin-restricted Hartree–Fock ones.", "energies": "Single points on those structures in def2-TZVPD, with no counterpoise correction. ωB97M-V is the main method, and each molecule has the spin that is lowest in it. Open shells are unrestricted, and so is a singlet saddle, pair's complex or molecule with a partly filled d shell, where ωB97X-D3(BJ) finds that lower. Those states were tested for stability only in that functional, from which the others start. The d⁰ molecules of Cr, Ru and Os were tested too, unless a doubt says otherwise, but are taken as open shells only where all four functionals prefer that by 8 kJ/mol or more, since exact exchange favours it. Other singlet molecules are restricted and untested. r²SCAN has no exact exchange, and usually puts barriers too low. Spin–orbit coupling is left out, but for the levels of free O, OH and halogen atoms, which are from separate first-order PBE0 runs in our DFT code.", "CCSD(T)": "On restricted Hartree–Fock orbitals with a frozen core, in def2-TZVPP, plus MP2's change on going to def2-QZVPP. It isn't extrapolated to a complete basis. Transition metals' outer s and p shells, and the d shells of Ga to Br and In to I, are correlated in these valence bases with no counterpoise correction, which overbinds their saddles and complexes (by up to 26 kJ/mol, or 39%, in a few tests in MP2).", "thermal_terms": "Ideal gases at 1 bar, of rigid rotors with unscaled harmonic vibrations, each in one conformer. The entropy of modes under about 100 cm⁻¹ is damped by Grimme's formula. All the methods share these terms.", "rates": "Transition-state theory from the free reactants over each saddle, with Eckart's tunnelling. That is in series with their meeting, as hard spheres 5 Å across, and with the products' parting, by detailed balance with such a meeting (or for a single product, with its falling apart at kT/h). They're forward rates, in the limit of high pressure, with any complex in a steady state. An error of 10 kJ/mol changes one eightfold at 300 °C. The shared entropies' error can be tenfold too, and isn't in the spread."}, "known_errors": ["Against measurements on small molecules, ωB97M-V missed three of our five marks. Its reaction enthalpies are off by 7 kJ/mol on average (8%) in 27 cases with no transition metal, which passed, and by 20 (24%) in 14 with one, which missed. Its 16 rates of abstraction are off threefold on average, which passed. Its 12 other rates are off twentyfold, and their changes between like cases by 106%, which missed. The worst are its only two of transition metals: Ti(NMe2)4 with NH3 is ten million times too slow, for no known reason, and Fe(CO)4 with H2, which changes spin, 20,000 times too fast. Its 20 activation energies are off by 7 kJ/mol (42%), which missed. In that order CCSD(T), which lacks that Ti case, is off by 6%, 16%, elevenfold, eightfold and 21%. Four more cases have no calculated rate. Nearly all the rates are of silanes and germanes, and none is of Mo, W, Ru, Rh or Ir, nor of an exchange between centres, a silylation, an addition to an oxo or a transfer of O.", "In 47 random cases with a rate, most of them small, a separate search from other random starts gave one over ten times higher in 1 (2%), by 300,000 times, and over ten times lower in 2.", "DFT refines only the potential's lowest saddle for a stage, unless that fails. ", "No site's model was checked against a measurement on a surface. So a small difference between two sites may be chance."], "molecules": {"MoF6": {"spin": "singlet", "reacting_bonds": ["Mo–F 1.82 Å, order 0.97"], "charges_e": ["Mo +1.15"], "dipole_D": 0.0, "symmetry_number": 24}, "Si(NH2)(OSiH3)3": {"spin": "singlet", "reacting_bonds": ["Si–N 1.70 Å, order 1.31"], "charges_e": ["Si +0.58"], "dipole_D": 1.16, "symmetry_number": 1}, "Mo(NH2)F5": {"spin": "singlet", "reacting_bonds": ["Mo–N 1.91 Å, order 1.37"], "charges_e": ["Mo +1.07"], "dipole_D": 4.16, "symmetry_number": 1}, "SiF(OSiH3)3": {"spin": "singlet", "reacting_bonds": ["Si–F 1.58 Å, order 1.22"], "charges_e": ["Si +0.63"], "dipole_D": 2.32, "symmetry_number": 3}}, "reaction_enthalpy_at_298_K_kJ_mol": {"ωB97M-V": -54.6, "PW6B95-D3(BJ)": -63.0, "PBE0-D3(BJ)": -55.2, "r²SCAN-D4": -47.7, "CCSD(T)": -75.0, "range": "27.3 kJ/mol, 46% of their mean size", "signs": "agree"}, "of_which_zero_point_kJ_mol": 3.5, "reaction_entropy_at_298_K_J_mol_K": 4.4, "ωB97M-V_reaction_free_energy_at_1_bar_kJ_mol": {"100 °C": -56.2, "200 °C": -56.6, "300 °C": -56.9, "400 °C": -57.1}, "paths": [{"whole_spin": "singlet", "tries": 224, "path": "The lowest found. A lower one may exist.", "stages": [{"saddle_between": "the reactants' complex and the products' complex, by descents on the potential, whose saddle is like this one", "imaginary_mode_cm-1": "61i", "enthalpy_over_the_free_reactants_at_298_K_kJ_mol": {"ωB97M-V": 8.9, "PW6B95-D3(BJ)": 5.3, "PBE0-D3(BJ)": 14.9, "r²SCAN-D4": 12.3, "range": "9.6 kJ/mol, 93% of their mean size", "signs": "agree"}, "of_which_zero_point_kJ_mol": 14.2, "entropy_at_298_K_J_mol_K": -227.0, "parting": ["Mo–F 2.09 Å, order 0.46", "Si–N 1.89 Å, order 0.82"], "forming": ["Mo–N 2.13 Å, order 0.80", "Si–F 1.87 Å, order 0.50"], "charge_on_the_first_reactants_atoms_e": -0.03, "structure_Å": "Mo 0.00 0.00 0.00; F -1.64 -0.02 -0.82; F 0.40 -1.77 0.17; F 0.63 -0.35 -1.69; F 0.80 1.60 -0.48; F -1.26 -0.76 1.49; F 1.10 0.18 1.45; N -1.09 1.48 1.06; H -1.57 2.11 0.42; H -0.44 2.04 1.61; Si -2.29 0.61 2.24; O -3.38 -0.58 2.57; Si -3.59 -2.21 2.41; H -4.88 -2.54 3.04; H -3.62 -2.58 0.98; H -2.50 -2.95 3.09; O -1.45 0.89 3.60; Si -1.61 0.30 5.13; H -0.52 0.87 5.95; H -2.92 0.69 5.69; H -1.51 -1.18 5.12; O -3.40 1.79 1.92; Si -5.02 1.78 2.28; H -5.24 1.49 3.72; H -5.75 0.80 1.44; H -5.52 3.14 1.97"}], "lowest_complexes_found": [{"what": "the reactants' complex", "enthalpy_over_the_free_reactants_at_298_K_kJ_mol": {"ωB97M-V": -47.2, "PW6B95-D3(BJ)": -54.3, "PBE0-D3(BJ)": -41.4, "r²SCAN-D4": -45.1, "range": "12.9 kJ/mol, 27% of their mean size", "signs": "agree"}, "entropy_at_298_K_J_mol_K": -195.0, "parting": ["Mo–F 1.88 Å, order 0.84", "Si–N 1.79 Å, order 0.94"], "forming": ["Mo–N 2.25 Å, order 0.62", "Si–F 2.77 Å, order 0.03"], "charge_on_the_first_reactants_atoms_e": -0.16}]}], "rates": {"°C": [100, 200, 300, 400], "log10_rate_constant_cm3_per_molecule_and_s": {"ωB97M-V": [-19.5, -19.0, -18.7, -18.5], "PW6B95-D3(BJ)": [-19.0, -18.7, -18.4, -18.2], "PBE0-D3(BJ)": [-20.4, -19.7, -19.3, -18.9], "r²SCAN-D4": [-20.0, -19.4, -19.0, -18.7], "range": [1.4, 1.0, 0.9, 0.7]}, "ωB97M-V_log10_chance_per_collision": [-9.9, -9.4, -9.2, -8.9], "ωB97M-V_limited_at_300_°C_by": "a saddle", "ωB97M-V_tunnelling_factor_at_the_highest_saddle": [1.0, 1.0, 1.0, 1.0]}, "run_times": ["search over shapes, conformers and spins, with the learned potential OrbMol-v2, 4 runs (7 to 19 atoms): 24 to 65 s each on 4 vCPUs (AMD EPYC, Intel Xeon).", "ωB97X-D3(BJ) relaxations and vibrations, and single points in four functionals, in PySCF, 2 runs (7 to 9 atoms): 222 to 446 s each on 8 vCPUs (Intel Xeon).", "ωB97X-D3(BJ) relaxations and vibrations, and single points in four functionals, in PySCF, 2 runs (17 to 19 atoms): 857 to 1,183 s each on 16 vCPUs (AMD EPYC).", "search for a reaction's path, with the learned potential OrbMol-v2, 2 runs (26 atoms): 1,627 to 1,675 s each on 16 vCPUs (AMD EPYC).", "ωB97X-D3(BJ) saddle search and vibrations, and single points in four functionals, in PySCF (26 atoms): 4,676 s on 32 vCPUs (Intel Xeon).", "ωB97X-D3(BJ) relaxation of a complex, its vibrations, and single points in four functionals, in PySCF (26 atoms): 5,397 s on 32 vCPUs (AMD EPYC).", "CCSD(T) in a triple-zeta basis, and MP2 in that and a quadruple-zeta one, in PySCF, 2 runs (7 to 9 atoms): 585 to 1,041 s each on 16 vCPUs (AMD EPYC, Intel Xeon).", "CCSD(T) in a triple-zeta basis, and MP2 in that and a quadruple-zeta one, in PySCF, 2 runs (17 to 19 atoms): 2,219 to 2,596 s each on 32 vCPUs (AMD EPYC)."]}